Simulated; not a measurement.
{"title": "Electromigration barriers: the Pd vacancy in PdAl", "crystal": {"formula": "PdAl", "structure": "B20", "space group": "P2_13 (198)", "r²SCAN conventional cell's edges in Å, and its angles": [4.866, 4.866, 4.866, 90.0, 90.0, 90.0]}, "method": "Plane-wave PAW DFT in our DFT code, in a periodic cell of 128 sites, at the perfect crystal's lattice at 0 K, with no spin–orbit coupling or zero-point energy. The learned potential PET-MAD proposed the starting structures, and gives none of the values. Structures and vibrations are r²SCAN's, without spin, with 0.25 eV of Gaussian smearing and k-points about 0.23 Å⁻¹ apart. Energies are single points on an interpolated mesh that is three times as fine, extrapolated from 0.15 eV of smearing to none, each with a search for lower electronic and magnetic states at 0.32 Å⁻¹. PBEsol and RPBE take those structures, scaled to their own volumes of the crystal. The smooth cutoff's middle is 390 eV in r²SCAN and 360 eV in the others. Each energy is corrected to zero pressure, by r²SCAN's stress and bulk modulus.", "lab_check": "This method missed its lab check. The main method differed from the measured values of 12 energies of vacancies' formation and migration by 12% on average; 5 elements' activation energies of self-diffusion by 3% on average; 5 elements' diffusion coefficients at high temperatures by a factor of 6.9 on average (all too low); 7 tracers' activation energies in compounds by 27% on average (5 too high); and 4 tracers' diffusion coefficients in compounds by a factor of 110 on average (all too low). Those are in Al, Co, Cu, Mo, MoSi2, Ni2Si, Ni3Al, NiAl, TiAl and W, and we found no firm value for Ru, Rh or Ir. Only the compounds' tracers were outside our limits. Compounds were taken as exactly stoichiometric, though a slight excess of one element can move their energies by more than these misses.", "our_tests": "In r²SCAN, in five or six crystals of high symmetry, cells of over twice the size moved 24 single defects' formation energies by 2% on average (0.13 eV at most), and 10 vacancies' barriers by 2% (0.08 eV). One of those cells' 9 searches for an interstitial missed its lowest form, by 0.2 eV. Denser k-points moved such energies by under 1% on average, and prefactors by up to threefold. A second search, on another potential, repeated 20 of 20 defects' barriers, and VASP's single points differed on 13 by under 1% on average (0.04 eV at most). A search can still miss a lower form or route. ", "about": "As this defect travels it carries 1 Pd atom the other way. A migration barrier is the highest saddle of the lowest route found on which the defect advances without end, over the lowest form that has the same atoms, which needn't lie on that route. How much it carries depends on its number too, so the activation energy adds its formation energy, with atoms taken from or given to the bulk. That is an effective energy at 300 °C, with the chemical potentials that the bulk's single defects set at the exact composition. Rates are from classical harmonic transition-state theory, with the forms in equilibrium with each other, and are poor for barriers under about 0.15 eV. All methods use r²SCAN's vibrations of all the free atoms, in which any mode under 1.0 THz counts as that, but for a saddle's unstable one. Diffusion is that of a walk on the listed hops. A hop with no prefactor of its own takes that of r²SCAN's limiting one, and a form with no vibrations of its own takes the entropy of r²SCAN's lowest. The walk's count of parallel paths can be threefold off. The temperatures stand for a working chip, an accelerated test and the hottest step in making its wiring, at zero pressure. The current's force isn't calculated here. Lengths are in Å, volumes in Å³, charges in e and moments in μB. Bader charges are rough, and are left out where the program found their basins unstable.", "search": {"about": "The potential tried hops of near atoms of either element into an empty site, and of two in a chain where one alone fell back. The defect had to stay within about 5 Å across, with at most three further misplaced atoms or empty sites. It sought no saddle over 7 eV. r²SCAN screened the likely hops by single points, and refined the lowest routes by climbing-image elastic bands.", "on the potential": {"forms": 34, "elastic bands": 83}, "in r²SCAN": {"single points": 3, "relaxations": 1, "elastic bands": 1}}, "effective formation energy of its lowest form, eV": {"r²SCAN": 1.64, "PBEsol": 1.66, "RPBE": 1.48, "spread": "0.17 eV, or 11% of their mean size"}, "supercell": [[9.731, 9.731, 0.0], [9.731, 0.0, 9.731], [9.731, -9.731, 0.0]], "perfect crystal, in r²SCAN": {"Al": {"mean Bader charge": 1.9, "mean Bader volume": 6.3}, "Pd": {"mean Bader charge": -1.9, "mean Bader volume": 22.5}}, "forms, with energies over each method's lowest": [{"form": 1, "energy, eV": {"r²SCAN": 0.0, "PBEsol": 0.0, "RPBE": 0.0}, "in r²SCAN": {"parts": [{"part": "Pd vacancy", "neighbours": {"Al": "1 at 2.45, 3 at 2.51, 3 at 2.65", "Pd": "3 at 2.96, 3 at 2.98"}, "neighbours in the perfect cell": {"Al": "1 at 2.56, 3 at 2.58, 3 at 2.65", "Pd": "6 at 3.00"}, "neighbours' mean Bader charges": {"Al": 1.81, "Pd": -2.16}}], "structure": {"elements, in order": "Al64Pd63", "positions": [[13.8369, -5.6249, 4.106], [3.1944, 0.7574, 1.6643], [11.3955, -6.5368, 0.7575], [20.2195, 1.6642, 3.1939], [8.9719, -0.7591, 4.1151], [8.0489, -4.1062, 1.6735], [6.5324, -1.6761, 0.7524], [15.3421, 6.5462, 3.1906], [8.9734, 4.1063, 4.1101], [8.0566, 0.7549, 1.6773], [6.543, 3.1912, 0.7532], [5.6233, 1.6748, 3.1895], [18.7076, -5.6368, 8.9851], [8.0617, 0.7548, 6.5509], [16.2741, -6.5442, 5.6274], [25.0812, 1.6778, 8.0569], [18.7161, -0.7545, 4.0941], [8.057, 5.6194, 1.6778], [16.2817, -1.6693, 0.7548], [15.3583, -3.1878, 3.1868], [13.8409, -0.7576, 4.1063], [12.9204, -4.1076, 1.6748], [11.4082, -1.6743, 0.7549], [10.4841, -3.1881, 3.1911], [13.8251, -0.7459, 8.9765], [12.9176, -4.1037, 6.5431], [11.4086, -1.674, 5.6194], [20.2167, 6.5508, 8.0617], [13.8391, 4.108, 4.1081], [12.921, 0.7564, 1.6755], [11.4064, 3.1901, 0.7563], [10.4873, 1.6755, 3.1902], [13.8423, 4.1059, 8.9694], [12.9186, 0.7579, 6.5515], [11.4063, 3.1795, 5.6257], [10.4653, 1.6348, 8.1131], [13.8368, 8.9694, 4.1112], [12.9104, 5.6255, 1.6754], [11.3657, 8.1128, 0.7342], [10.489, 6.5514, 3.1876], [23.5769, -0.759, 8.9718], [12.9217, 5.6112, 6.5464], [21.1355, -1.6821, 5.6248], [20.2143, -3.1985, 8.0548], [18.7034, -0.7586, 8.9724], [17.7866, -4.1143, 6.544], [16.2749, -1.6754, 5.6168], [15.3476, -3.187, 8.0557], [18.7004, 4.1111, 4.1056], [17.8437, 0.7341, 1.6346], [16.2823, 3.1876, 0.7579], [15.3565, 1.6752, 3.1795], [18.7028, 4.115, 8.9719], [17.7858, 0.7524, 6.5322], [16.2773, 3.1906, 5.6111], [15.356, 1.6735, 8.0488], [18.764, 9.033, 9.0331], [17.7865, 5.6315, 6.5486], [16.2795, 8.0555, 5.6315], [15.3625, 6.5486, 8.0555], [23.5681, 4.11, 8.9734], [22.653, 0.7532, 6.5428], [21.1366, 3.1895, 5.6232], [20.2168, 1.6773, 8.0565], [11.4379, -5.5897, 3.1457], [12.8768, -8.0239, 4.1411], [13.8722, -6.5851, 1.7071], [5.5767, -4.1448, 0.7197], [6.5751, -0.7209, 3.1501], [8.0122, -3.151, 4.1459], [9.0077, -1.712, 1.713], [5.5913, 0.723, 0.7132], [16.307, -5.5894, 3.1523], [8.0158, 1.7115, 4.1502], [9.0106, 3.1485, 1.713], [15.3147, -9.0157, 5.5863], [16.3097, -5.5875, 8.0177], [17.7635, -8.0233, 9.0228], [18.7485, -6.5869, 6.5846], [15.3173, -4.1472, 0.7154], [16.3154, -0.7137, 3.1441], [17.7487, -3.1523, 4.1435], [18.7539, -1.6984, 1.7076], [10.4443, -4.1397, 0.7228], [11.4437, -0.7204, 3.1484], [12.8831, -3.1549, 4.1415], [13.8811, -1.7151, 1.7115], [10.4461, -4.1447, 5.5837], [11.4384, -0.7081, 8.0327], [12.875, -3.1466, 9.0174], [13.8742, -1.7133, 6.5788], [10.449, 0.7181, 0.7181], [11.4419, 4.1469, 3.1533], [12.8841, 1.7108, 4.1471], [13.8779, 3.1532, 1.7109], [10.4506, 0.7174, 5.5826], [21.1702, -5.5993, 8.0213], [12.8494, 1.7153, 9.0319], [13.8829, 3.1478, 6.5803], [10.4484, 5.5824, 0.7198], [21.1773, -0.6992, 3.1181], [12.8789, 6.5802, 4.1519], [4.1315, -1.7099, 1.708], [20.1817, -4.1542, 5.5862], [21.1749, -0.7231, 8.0188], [22.6121, -3.1556, 9.0101], [23.6079, -1.7186, 6.58], [15.3144, -4.1475, 5.5836], [16.3065, -0.718, 8.0141], [17.7451, -3.1555, 9.013], [18.744, -1.7168, 6.5754], [15.3133, 0.7198, 0.7173], [16.3113, 4.1517, 3.1477], [17.7522, 1.7081, 4.1313], [9.0321, -6.613, 1.7149], [15.3171, 0.7196, 5.5767], [16.311, 4.146, 8.0123], [17.7499, 1.713, 9.0078], [18.741, 3.1501, 6.5751], [15.3144, 5.5833, 5.5834], [26.0568, -0.7135, 8.0259], [17.7568, 6.5949, 9.0174], [9.0172, -1.7051, 6.5949], [20.1849, 0.7133, 5.591], [21.1733, 4.1502, 8.0157], [22.6103, 1.7129, 9.0105], [13.8724, -6.5787, 6.576]]}}}], "hops, with energies likewise": [{"hop": 1, "from form": 1, "to form": 1, "moves": ["Pd goes 2.94 Å along about ⟨21-1⟩, from Pd's site to Pd's site"], "saddle, eV": {"r²SCAN": 1.99, "PBEsol": 2.03, "RPBE": 1.75}, "r²SCAN Vineyard prefactor from form 1, THz": 11.0}], "directions": {"in any direction": {"the hops in one period of r²SCAN's route, each in some orientation and sense": [1, 1], "limiting hop": {"r²SCAN": 1, "PBEsol": 1, "RPBE": 1}, "migration barrier, eV": {"r²SCAN": 1.99, "PBEsol": 2.03, "RPBE": 1.75, "spread": "0.28 eV, or 15% of their mean size"}, "activation energy, with its formation, eV": {"r²SCAN": 3.64, "PBEsol": 3.68, "RPBE": 3.23, "spread": "0.45 eV, or 13% of their mean size"}, "r²SCAN migration volume": 5.6, "r²SCAN barrier in the fixed cell, with the structures' own k-points and smearing, eV": {"our DFT code": 2.01, "VASP's single points on our DFT code's structures": 2.01}, "rates": {"r²SCAN unstable mode, i THz": 2.7, "r²SCAN Vineyard prefactor from form 1, in the fixed cell, THz": 11.0, "prefactor with thermal expansion, as used, THz": 120.0, "log10 of the passages over one such saddle each way, per second, over the number of defects in the lowest form": {"100 °C": {"r²SCAN": -12.8, "PBEsol": -13.3, "RPBE": -9.5, "spread": 3.8}, "300 °C": {"r²SCAN": -3.5, "PBEsol": -3.8, "RPBE": -1.3, "spread": 2.5}, "400 °C": {"r²SCAN": -0.8, "PBEsol": -1.1, "RPBE": 1.0, "spread": 2.1}}}, "log10 of the defect's own diffusion coefficient at 300 °C, in cm²/s": {"r²SCAN": -18.5, "PBEsol": -18.8, "RPBE": -16.3}, "limiting saddle, in r²SCAN": {"moving atoms": [{"element": "Pd", "off the straight line": 0.42, "neighbours": {"Al": "1 at 2.34, 1 at 2.47, 1 at 2.50, 1 at 2.62, 1 at 2.69", "Pd": "1 at 2.68"}, "Bader charge": -1.63, "Bader volume": 24.8}], "structure": {"elements, in order": "Al64Pd63", "positions": [[13.84, -5.6116, 4.112], [3.5344, 0.6895, 2.0453], [11.421, -6.4602, 0.7371], [20.2973, 1.6653, 3.124], [8.9603, -0.7606, 4.1063], [8.0419, -4.1059, 1.6655], [6.5336, -1.6798, 0.747], [15.3483, 6.5398, 3.1904], [8.976, 4.1235, 4.1046], [8.0695, 0.7605, 1.6818], [6.5255, 3.1935, 0.7498], [5.6961, 1.7412, 3.2324], [18.693, -5.6267, 8.9795], [8.066, 0.7499, 6.5534], [16.2665, -6.5296, 5.6345], [25.0723, 1.6851, 8.0667], [18.7195, -0.7421, 4.0808], [8.0484, 5.6272, 1.6718], [16.2746, -1.666, 0.7535], [15.3552, -3.1789, 3.1814], [13.8369, -0.7543, 4.0932], [12.9132, -4.1091, 1.6675], [11.4013, -1.6722, 0.7517], [10.474, -3.1905, 3.1784], [13.7751, -0.7323, 8.9726], [12.9064, -4.0945, 6.5393], [11.3845, -1.6982, 5.5617], [20.1946, 6.5215, 8.0404], [13.8345, 4.1084, 4.0965], [12.9155, 0.7575, 1.6691], [11.399, 3.1948, 0.7557], [10.4902, 1.6852, 3.1777], [13.8055, 4.0653, 8.9785], [12.8977, 0.7624, 6.5286], [11.412, 3.1847, 5.6264], [10.4354, 1.6584, 8.0163], [13.8651, 8.9103, 4.2029], [12.8994, 5.618, 1.6669], [11.3625, 8.1169, 0.7201], [10.4787, 6.5558, 3.1765], [23.569, -0.7601, 8.9788], [12.916, 5.5898, 6.5458], [21.1258, -1.6795, 5.6265], [20.2046, -3.1898, 8.043], [18.6902, -0.7511, 8.9675], [17.7766, -4.0999, 6.5357], [16.2682, -1.6637, 5.6155], [15.331, -3.1769, 8.0527], [18.7021, 4.1031, 4.0948], [17.8225, 0.7446, 1.6258], [16.2868, 3.1943, 0.7574], [15.3579, 1.6805, 3.1778], [18.687, 4.1221, 8.9714], [17.7864, 0.7573, 6.5222], [16.28, 3.1937, 5.5972], [15.3749, 1.6828, 8.0408], [18.7744, 9.0462, 9.0188], [17.7641, 5.6234, 6.5409], [16.2774, 8.0523, 5.6392], [15.3538, 6.5444, 8.0592], [23.5628, 4.1117, 8.9779], [22.6572, 0.7515, 6.5828], [21.1212, 3.1989, 5.6325], [20.2135, 1.68, 8.0484], [11.4429, -5.5833, 3.1528], [12.9149, -7.9969, 4.2431], [13.8503, -6.6012, 1.6881], [5.5722, -4.1419, 0.7161], [6.5632, -0.7054, 3.1457], [8.0034, -3.1517, 4.1404], [8.9951, -1.7073, 1.7068], [5.6116, 0.7199, 0.6916], [16.3137, -5.5651, 3.1591], [8.0363, 1.7219, 4.1623], [9.0011, 3.1571, 1.7088], [15.3297, -9.0077, 5.6151], [16.2983, -5.5721, 8.0178], [17.7443, -8.0188, 9.0071], [18.7343, -6.5586, 6.5694], [15.3045, -4.1492, 0.7096], [16.3106, -0.7098, 3.143], [17.7449, -3.137, 4.1401], [18.7447, -1.6936, 1.6984], [10.4293, -4.1222, 0.7086], [11.4363, -0.7161, 3.1358], [12.8821, -3.1574, 4.1289], [13.8744, -1.7164, 1.7046], [10.4312, -4.1551, 5.5719], [11.4011, -0.7842, 7.8972], [12.8624, -3.1499, 9.0128], [13.8669, -1.7052, 6.5678], [10.4462, 0.7221, 0.7132], [11.436, 4.1503, 3.1519], [12.884, 1.716, 4.1297], [13.876, 3.1559, 1.7031], [10.4469, 0.7228, 5.5575], [21.167, -5.6092, 8.0228], [11.8615, 0.9045, 9.9207], [13.8803, 3.1321, 6.5941], [10.4418, 5.5927, 0.7114], [21.1916, -0.7174, 3.1378], [12.868, 6.5661, 4.1534], [4.1493, -1.7404, 1.7196], [20.1754, -4.1419, 5.5804], [21.1609, -0.7224, 8.0212], [22.5986, -3.1572, 9.0043], [23.5925, -1.735, 6.5998], [15.3083, -4.1285, 5.5828], [16.2836, -0.7023, 8.0177], [17.7341, -3.146, 8.9998], [18.7338, -1.7022, 6.5671], [15.3042, 0.7242, 0.7199], [16.3059, 4.1528, 3.1468], [17.7668, 1.71, 4.1101], [9.0406, -6.6045, 1.7082], [15.3025, 0.733, 5.5798], [16.288, 4.1406, 8.0119], [17.7592, 1.7209, 9.0055], [18.7271, 3.1541, 6.5758], [15.3049, 5.5795, 5.5759], [26.0518, -0.7142, 8.0352], [17.7482, 6.6008, 9.0127], [8.9988, -1.7214, 6.5725], [20.1858, 0.7242, 5.5763], [21.1662, 4.1492, 8.0208], [22.6025, 1.7161, 9.0154], [13.8724, -6.562, 6.5958]]}}}}, "for reference, copper's vacancy, calculated alike": {"migration barrier, eV": {"r²SCAN": 0.81, "PBEsol": 0.82, "RPBE": 0.69}, "activation energy, with its formation, eV": {"r²SCAN": 1.96, "PBEsol": 2.07, "RPBE": 1.68}}, "run_times": ["r²SCAN relaxation of the crystal, and its stresses in each functional, in our DFT code (8 atoms): 43 s on 16 vCPUs (AMD EPYC).", "r²SCAN relaxation in our DFT code (128 atoms): 6 s on one H200.", "r²SCAN single point, with a search for lower electronic states, in our DFT code (128 atoms): 18 s on one H200.", "PBEsol single point, with a search for lower electronic states, in our DFT code (128 atoms): 12 s on one H200.", "RPBE single point, with a search for lower electronic states, in our DFT code (128 atoms): 12 s on one H200.", "r²SCAN vibrations in our DFT code, 2 runs (128 atoms): 12 to 14 s each on one H200.", "search for forms and paths on a learned potential (127 atoms): 670 s on 16 vCPUs (Intel Xeon).", "r²SCAN single points on proposed structures in our DFT code (127 atoms): 80 s on 16 vCPUs (AMD EPYC).", "r²SCAN relaxation in our DFT code (127 atoms): 103 s on 16 vCPUs (Intel Xeon).", "r²SCAN climbing-image elastic band in our DFT code (127 atoms): 354 s on 16 vCPUs (AMD EPYC).", "r²SCAN single point, with a search for lower electronic states, in our DFT code, 2 runs (127 atoms): 253 to 363 s each on 16 vCPUs (AMD EPYC).", "PBEsol single point, with a search for lower electronic states, in our DFT code, 2 runs (127 atoms): 125 to 158 s each on 16 vCPUs (AMD EPYC).", "RPBE single point, with a search for lower electronic states, in our DFT code, 2 runs (127 atoms): 142 to 898 s each on 16 vCPUs (AMD EPYC, Intel Xeon).", "r²SCAN vibrations, for some of the atoms, in our DFT code, 11 runs (127 atoms): 2,970 to 5,665 s each on 16 vCPUs (AMD EPYC, Intel Xeon)."]}